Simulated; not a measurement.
{"series": "Ordered monolayers: R–COOH → RCOO* + ½ H₂; bare Co(0001); 3.17 molecules per nm²", "what_changes": "the tail", "about": "These values are gathered from the members' own records, and the series may have further members that aren't given here. A pair of members is compared in the methods that have both. The methods disagree on it if two put it in opposite orders, each by more than any stated margin, and it's otherwise too close to tell if one is within that margin. Signs are counted likewise. A percentage is null where the mean size is within the margin. Agreement between methods doesn't show that they're right.", "quantities": [{"quantity": "the energy of the equation, per molecule, in eV", "methods_and_checks": ["Plane-wave PAW DFT in VASP 6.6.1, at 0 K with no vibrations. rev-vdW-DF2 relaxed the structures, and r²SCAN+rVV10, optB88-vdW and BEEF-vdW are single points on those. These calculations missed our marks against measured monolayers, as their changes of work function are off by 69 to 87%, mostly too negative, and their energies are unchecked. A second, harder search of 55 random layers found a packing over 0.1 eV lower for 3 of them, by up to 0.3 eV (16%). It moved their changes of work function, which depend strongly on the packing, by about 0.14 eV (12%) on average, and by up to 1.6 eV."], "members": [{"member": "R = 1H,1H,2H,2H-perfluorohexyl", "rev-vdW-DF2": -1.42, "r²SCAN+rVV10": -1.58, "optB88-vdW": -1.79, "BEEF-vdW": -1.22}, {"member": "R = pentafluorophenyl", "rev-vdW-DF2": -1.45, "r²SCAN+rVV10": -1.58, "optB88-vdW": -1.7, "BEEF-vdW": -1.14}, {"member": "R = phenyl", "note": "A ring has leant over, and binds the metal through its own carbons, so its values are unlike an upright layer's, which in BEEF-vdW is often the lower.", "rev-vdW-DF2": -1.72, "r²SCAN+rVV10": -1.65, "optB88-vdW": -1.7, "BEEF-vdW": -0.69}, {"member": "R = benzyl", "note": "A ring has leant over, and binds the metal through its own carbons, so its values are unlike an upright layer's, which in BEEF-vdW is often the lower.", "rev-vdW-DF2": -1.97, "r²SCAN+rVV10": -1.95, "optB88-vdW": -2.03, "BEEF-vdW": -0.94}, {"member": "R = 1H,1H,2H,2H-perfluorodecyl", "rev-vdW-DF2": -1.63, "r²SCAN+rVV10": -1.86, "optB88-vdW": -2.21, "BEEF-vdW": -1.58}, {"member": "R = 12,12,12-trifluorododecyl", "rev-vdW-DF2": -1.94, "r²SCAN+rVV10": -2.0, "optB88-vdW": -2.45, "BEEF-vdW": -1.52}, {"member": "R = biphenyl-4-yl", "rev-vdW-DF2": -1.56, "r²SCAN+rVV10": -1.62, "optB88-vdW": -1.91, "BEEF-vdW": -1.15}], "agreement": {"margin": 0.1, "all methods": {"on_each_member's_sign": {"agree": 7, "disagree": 0}, "on_each_pair's_order": {"agree": 7, "disagree": 7, "too_close_to_tell": 7}}, "r²SCAN+rVV10 against rev-vdW-DF2": {"on_each_member's_sign": {"agree": 7, "disagree": 0}, "on_each_pair's_order": {"agree": 11, "disagree": 0, "too_close_to_tell": 10}, "mean_difference": -0.0786, "mean_absolute_difference_as_percent_of_the_mean_size": 6.2, "mean_absolute_difference_in_changes_between_members_as_percent_of_their_mean_size": 47.7}, "optB88-vdW against rev-vdW-DF2": {"on_each_member's_sign": {"agree": 7, "disagree": 0}, "on_each_pair's_order": {"agree": 13, "disagree": 2, "too_close_to_tell": 6}, "mean_difference": -0.3, "mean_absolute_difference_as_percent_of_the_mean_size": 18.3, "mean_absolute_difference_in_changes_between_members_as_percent_of_their_mean_size": 101.1}, "BEEF-vdW against rev-vdW-DF2": {"on_each_member's_sign": {"agree": 7, "disagree": 0}, "on_each_pair's_order": {"agree": 7, "disagree": 7, "too_close_to_tell": 7}, "mean_difference": 0.493, "mean_absolute_difference_as_percent_of_the_mean_size": 29.5, "mean_absolute_difference_in_changes_between_members_as_percent_of_their_mean_size": 168.8}}}, {"quantity": "the change of work function, in eV", "methods_and_checks": ["Plane-wave PAW DFT in VASP 6.6.1, at 0 K with no vibrations. rev-vdW-DF2 relaxed the structures, and r²SCAN+rVV10, optB88-vdW and BEEF-vdW are single points on those. These calculations missed our marks against measured monolayers, as their changes of work function are off by 69 to 87%, mostly too negative, and their energies are unchecked. A second, harder search of 55 random layers found a packing over 0.1 eV lower for 3 of them, by up to 0.3 eV (16%). It moved their changes of work function, which depend strongly on the packing, by about 0.14 eV (12%) on average, and by up to 1.6 eV."], "members": [{"member": "R = 1H,1H,2H,2H-perfluorohexyl", "rev-vdW-DF2": -0.25, "r²SCAN+rVV10": -0.31, "optB88-vdW": -0.18, "BEEF-vdW": -0.08}, {"member": "R = pentafluorophenyl", "rev-vdW-DF2": 0.08, "r²SCAN+rVV10": 0.01, "optB88-vdW": 0.13, "BEEF-vdW": 0.27}, {"member": "R = phenyl", "note": "A ring has leant over, and binds the metal through its own carbons, so its values are unlike an upright layer's, which in BEEF-vdW is often the lower.", "rev-vdW-DF2": -1.24, "r²SCAN+rVV10": -1.32, "optB88-vdW": -1.22, "BEEF-vdW": -1.06}, {"member": "R = benzyl", "note": "A ring has leant over, and binds the metal through its own carbons, so its values are unlike an upright layer's, which in BEEF-vdW is often the lower.", "rev-vdW-DF2": -0.96, "r²SCAN+rVV10": -1.03, "optB88-vdW": -0.93, "BEEF-vdW": -0.77}, {"member": "R = 1H,1H,2H,2H-perfluorodecyl", "rev-vdW-DF2": 0.48, "r²SCAN+rVV10": 0.42, "optB88-vdW": 0.54, "BEEF-vdW": 0.66}, {"member": "R = 12,12,12-trifluorododecyl", "rev-vdW-DF2": -0.61, "r²SCAN+rVV10": -0.65, "optB88-vdW": -0.56, "BEEF-vdW": -0.44}, {"member": "R = biphenyl-4-yl", "rev-vdW-DF2": -1.32, "r²SCAN+rVV10": -1.41, "optB88-vdW": -1.27, "BEEF-vdW": -1.17}], "agreement": {"margin": 0.3, "all methods": {"on_each_member's_sign": {"agree": 5, "disagree": 0, "too_close_to_tell": 2}, "on_each_pair's_order": {"agree": 19, "disagree": 0, "too_close_to_tell": 2}}, "r²SCAN+rVV10 against rev-vdW-DF2": {"on_each_member's_sign": {"agree": 5, "disagree": 0, "too_close_to_tell": 2}, "on_each_pair's_order": {"agree": 19, "disagree": 0, "too_close_to_tell": 2}, "mean_difference": -0.0671, "mean_absolute_difference_as_percent_of_the_mean_size": 9.5, "mean_absolute_difference_in_changes_between_members_as_percent_of_their_mean_size": 2.3}, "optB88-vdW against rev-vdW-DF2": {"on_each_member's_sign": {"agree": 5, "disagree": 0, "too_close_to_tell": 2}, "on_each_pair's_order": {"agree": 19, "disagree": 0, "too_close_to_tell": 2}, "mean_difference": 0.0471, "mean_absolute_difference_as_percent_of_the_mean_size": 6.7, "mean_absolute_difference_in_changes_between_members_as_percent_of_their_mean_size": 2.4}, "BEEF-vdW against rev-vdW-DF2": {"on_each_member's_sign": {"agree": 5, "disagree": 0, "too_close_to_tell": 2}, "on_each_pair's_order": {"agree": 19, "disagree": 0, "too_close_to_tell": 2}, "mean_difference": 0.176, "mean_absolute_difference_as_percent_of_the_mean_size": 24.9, "mean_absolute_difference_in_changes_between_members_as_percent_of_their_mean_size": 1.9}}}]}